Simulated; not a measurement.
{"formula": "CuSbF7", "space_group": "Imma", "property": "band gap", "method": {"name": "HSE06, without phonons or spin–orbit coupling, but for the values that name the coupling", "program": "dft", "known_error": "In our tests on 44 magnetic insulators of 3d metals, HSE06 missed the measured gap, mostly an edge of absorption, by 0.7 eV on average, and was usually too wide."}, "notes": ["Excitations within a partly filled d shell can absorb light far below this gap.", "That is with the moments along c, and is only an estimate, since a magnet's band edges may be other states in the two methods.", "Coordinates of k are in the reciprocal axes of the conventional cell.", "The remaining notes are on the crystal's structure and ground state.", "r²SCAN can choose the wrong magnetic order, or give one to a crystal that really has none."], "values": {"band_gap_eV": 4.88, "gap_type": "indirect", "valence_top_at": "Γ", "conduction_bottom_at": "zone-boundary point k = (0.5, 0, 0.5)", "least_direct_gap_eV": 4.92, "least_direct_gap_at": "zone-boundary point k = (0.5, 0, 0.5)", "band_gap_with_spin_orbit_eV": 4.87, "sizes_of_the_largest_moments_within_atomic_spheres_μB": {"Cu": 0.82}}, "structure": {"cell": {"a": 7.037, "b": 11.233, "c": 7.137}, "sites": [["Cu", "4c", 0.25, 0.25, 0.25], ["Sb", "4a", 0, 0, 0], ["F", "4e", 0, 0.25, 0.3262], ["F", "8h", 0, 0.0389, 0.7464], ["F", "16j", 0.1912, 0.1182, 0.0459]], "relaxed_in": "r²SCAN", "starting_structure": "a guess, made by putting other elements into another crystal's structure, and relaxing or resizing it with learned potentials"}, "ground_state": {"method": "r²SCAN", "program": "dft", "energy_above_hull_meV_per_atom": 0, "band_gap_eV": 1.51, "band_gap_with_spin_orbit_eV": 1.5, "magnetic_order": "antiferromagnetic"}, "notes_on_the_results": {"notes": ["The gap with spin–orbit coupling is HSE06's, less the 0.01 eV that the coupling takes from the gap in r²SCAN on this structure."]}, "run_times": {"this_property": ["HSE06 single point with band energies (18 atoms, 3×3×3 k-mesh, bands at 5 k-points, spin-polarised): 60 s on 16 vCPUs (AMD EPYC)."]}}